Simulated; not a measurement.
{"film": "amorphous In–Ga–Zn oxide (In:Ga:Zn = 3:2:1)", "defect": "one added F", "series": "Added F atoms in amorphous In–Ga–Zn oxide (In:Ga:Zn = 3:2:1), from site to site", "method": "Plane-wave PAW DFT in our DFT code, at the one k-point (¼, ¼, ¼) and at the film's own fixed lattice. r²SCAN found the structures, with the middle of a smooth cutoff at 330 eV in the searches and then at 540 eV. HSE06, DD-PBE0 and HISS are single points at those structures, at 510 eV. DD-PBE0 has 1/ε∞ = 0.267 of exact exchange, by the film's calculated ε∞, and HISS is a double range-separated hybrid. An even number of electrons was relaxed without spin, and then tested for a lower magnetic state in r²SCAN, but not in the hybrids. \"HSE06, relaxed\" is no single point, but has each structure converged again in HSE06. At each charge DFT relaxed starting structures about the site. Where a first round of those gave a form of the wanted sort, with an even number of electrons, a learned potential proposed more. The lowest form of that sort was taken, which needn't be the lowest in the cell. Where hops were searched, it then settled, step by step, into any lower minimum that it reaches with its charge kept, either over less than 0.2 eV or, if that minimum is no hop away, by a way no higher than its lowest hop. The film wasn't annealed about it. Only the ion F⁻ was searched, between the film's atoms or in the place of an O that it pushes out. The first starts lay within about 3.5 Å of the chosen O, and were followed wherever they relaxed to. A hop moves the defect by over 1.5 Å, or changes which anions are bonded to each other. It keeps its charge all the way, and in r²SCAN has a barrier back of at least 0.15 eV. Ways on which the charge leaves for a band weren't aimed at, and don't count. A move of under 2.5 Å counts only if the ion both loses a metal and gains one. Changing places with an O was hardly searched. A hop may only cross the void that it's in, and leaving that can take several times as much, so the lowest doesn't show how mobile it is. A hop's barrier is r²SCAN's highest saddle over the start, with no zero-point energy or correction for images. Where it has several, those within 0.1 eV of that one were tested too, and some lower ones, as where its prefactor is large. Its rate adds the waiting time over any of them that lengthens the wait by a quarter or more in some method. An untested one may still be the slowest. A rate is along that one way, and counts no time in any minimum but the start. A hop's end may fall further. A single hop may be undone, so these aren't the activation energies of diffusion. Climbing-image nudged elastic bands (NEBs) ran towards the likeliest neighbouring minima. A saddle was sought at each hump, and any that converged was relaxed down both sides, until saddles, or NEBs with no hump, joined the two ends, or a few rounds had run. The lowest hops found are given, with each sort of end in turn. Rates are from harmonic transition-state theory with quantum modes and no thermal expansion, times Skodje and Truhlar's tunnelling factor for a parabolic barrier. A prefactor is one saddle's rate divided by exp(−barrier/kT), so it includes the zero-point energy, which the barrier leaves out. Every method's rate has r²SCAN's prefactor, in which any other mode within 15 cm⁻¹ of zero counts as 15. The modes are the whole cell's, at the lower cutoff. Structures and charges are r²SCAN's. A way that was still unjoined after a few rounds of NEBs was dropped, unless those put it under every joined hop, in which case more were run. In, Ga and Zn count as bonded to O, F or N within 2.65, 2.35 and 2.5 Å, and to Cl within 0.35 more. Two anions are bonded within 2.1 Å, or 2.3 with Cl. A metal's count of O leaves out an added O₂. Its bond to O is broken or made if it passes that length by 0.15 Å on both sides.", "film's_making": "The film is modelled by 8 cubic, periodic and stoichiometric cells of 174 atoms, with no surface and no hydrogen of their own. A learned potential cooled each from a melt, at 10 K/ps from 1,900 to 700 K, at no pressure. r²SCAN relaxed the cells to zero pressure, though a cube keeps a shear stress of about 1 GPa, and aged them: it put a vacancy (neutral, and +2) or a proton at each O, or a hydride beside each metal atom, relaxed, undid that and relaxed again, and kept any form that was over 0.04 eV lower with no O–O or metal–metal bond. A wider search can still find lower ones. A sputtered or ALD film isn't made so, and its structure may differ.", "known_errors": "At 14 sites of seven such defects in two compositions, r²SCAN's search was repeated with about twice the starts and paths. Two, of F and Cl in an O's place, found lower starts and hadn't ended. Of the others' 14 lowest barriers, eight stayed within 0.05 eV, and six fell, by 3 to 23%, so a lower hop is often missed. Converged again in cells four times as large, in r²SCAN at the lower cutoff, 13 barriers moved by 0.06 eV (root mean square; 4% of their mean), and one of them by about 20%. Another, which moves 26 atoms, didn't converge there. At the same structures, 94 r²SCAN barriers, none of them O₂'s, differed in VASP by 0.05 eV (root mean square; 4% of their mean), and the oxide ion's by 9%. Against the RPA at the same structures, 131 barriers of F, Cl, N₂ and the oxide ion differed by 8% in r²SCAN, 4% in HSE06, 5% in DD-PBE0 and 14% in HISS (root mean squares, over their mean of 1.3 eV). These defects' prefactors weren't tested, and nor was the harmonic approximation.", "lab_check": "We know of no measured barrier or rate that is surely this defect's, so these values are unchecked.", "cell": {"atoms": "In36 Ga24 Zn12 O102", "side_Å": 13.07, "film's_density_g/cm³": 6.15}, "site": "cell 7, site 80, an O that was chosen at random, apart from its cell's others", "charges": [{"charge": "−1", "start": {"it_is": "a fluoride ion", "its_anions": [{"atom": "F", "its_metals_(and_how_many_O_each_has)": "Ga at 2.00 Å (4 O), In at 2.30 Å (5 O), In at 2.51 Å (4 O)", "Bader_charge_e": -0.8}]}, "search": "21 relaxations at neighbouring places, 24 NEBs and 27 saddles, some of which may be the same", "hops": [{"hop": "F moves to another place", "its_move_Å": 2.95, "its_metals": {"kept": "In", "lost": "InGa", "gained": "In"}, "saddles_on_the_way": 1, "film's_change": {"furthest_move": "F by 2.95 Å", "move_over_0.5_Å": "1 F, 3 O and 1 In", "bonds_broken": "1 In–O", "bonds_made": "2 In–O and 1 Ga–O"}, "saddle": {"its_unstable_mode_moves_most": "F", "its_anions": [{"atom": "F", "its_metals_(and_how_many_O_each_has)": "In at 2.19 Å (5 O), In at 2.32 Å (4 O)", "Bader_charge_e": -0.81}], "atoms_within_3.5_Å_of_the_moving_F_xyz": "F 0.00 0.00 0.00; In -2.04 -0.59 0.52; In 0.56 2.03 -0.99; O -1.20 2.26 -0.02; O 1.69 -2.02 0.15; O -1.03 -0.45 2.40; Ga 2.64 -0.44 -0.04; O 2.20 0.77 -1.32; In 0.88 -1.55 2.01; O -1.56 -2.21 -0.88; In -1.13 1.99 2.13; O 0.91 2.10 2.28; O 2.83 -0.15 1.83", "imaginary_wavenumber_cm⁻¹": 64}, "end": {"it_is": "a fluoride ion", "its_anions": [{"atom": "F", "its_metals_(and_how_many_O_each_has)": "In at 2.11 Å (5 O), In at 2.26 Å (5 O)", "Bader_charge_e": -0.79}]}, "end_over_the_start_eV": {"r²SCAN": 0.06, "HSE06": 0.02, "DD-PBE0": 0.0, "HISS": -0.05, "HSE06, relaxed": 0.03}, "barrier_eV": {"r²SCAN": 0.53, "HSE06": 0.59, "DD-PBE0": 0.59, "HISS": 0.63, "HSE06, relaxed": 0.59}, "barrier's_range_across_methods": {"eV": 0.1, "percent_of_their_mean": 17}, "zero-point_change_eV": -0.01, "rates": {"100 °C": {"prefactor_THz": 3.7, "log10_of_the_rate_per_second": {"r²SCAN": 5.4, "HSE06": 4.6, "DD-PBE0": 4.6, "HISS": 4.1, "HSE06, relaxed": 4.6}, "range_in_decades": 1.4}, "250 °C": {"prefactor_THz": 3.7, "log10_of_the_rate_per_second": {"r²SCAN": 7.5, "HSE06": 6.9, "DD-PBE0": 6.9, "HISS": 6.5, "HSE06, relaxed": 6.9}, "range_in_decades": 1.0}, "400 °C": {"prefactor_THz": 3.7, "log10_of_the_rate_per_second": {"r²SCAN": 8.6, "HSE06": 8.2, "DD-PBE0": 8.2, "HISS": 7.8, "HSE06, relaxed": 8.2}, "range_in_decades": 0.8}}}, {"hop": "F moves to another place", "its_move_Å": 5.94, "its_metals": {"kept": "none", "lost": "In2Ga", "gained": "Ga"}, "saddles_on_the_way": 2, "film's_change": {"furthest_move": "F by 5.94 Å", "move_over_0.5_Å": "1 F and 1 O"}, "saddle": {"its_unstable_mode_moves_most": "F", "its_anions": [{"atom": "F", "its_metals_(and_how_many_O_each_has)": "In at 2.10 Å (5 O), In at 2.53 Å (6 O)", "Bader_charge_e": -0.81}], "atoms_within_3.5_Å_of_the_moving_F_xyz": "F 0.00 0.00 0.00; In 0.34 -1.33 -1.59; O -1.36 -1.99 -0.41; O 1.54 1.82 0.69; In -0.80 -1.64 1.75; Ga 1.75 1.45 -1.12; O -0.87 0.36 2.37; Ga -0.18 1.99 1.60; O 0.94 0.52 -2.41; O 2.42 -1.21 -0.75; O -3.15 0.31 0.17; In -2.92 -0.82 -1.55; O 1.24 -2.44 2.03", "imaginary_wavenumber_cm⁻¹": 114}, "end": {"it_is": "a fluoride ion", "its_anions": [{"atom": "F", "its_metals_(and_how_many_O_each_has)": "Ga at 1.96 Å (5 O)", "Bader_charge_e": -0.82}]}, "end_over_the_start_eV": {"r²SCAN": 0.55, "HSE06": 0.58, "DD-PBE0": 0.59, "HISS": 0.68, "HSE06, relaxed": 0.57}, "barrier_eV": {"r²SCAN": 1.09, "HSE06": 1.18, "DD-PBE0": 1.19, "HISS": 1.33, "HSE06, relaxed": 1.18}, "barrier's_range_across_methods": {"eV": 0.24, "percent_of_their_mean": 20}, "zero-point_change_eV": -0.02, "rates": {"100 °C": {"prefactor_THz": 6.8, "log10_of_the_rate_per_second": {"r²SCAN": -1.9, "HSE06": -3.1, "DD-PBE0": -3.3, "HISS": -5.1, "HSE06, relaxed": -3.1}, "range_in_decades": 3.2}, "250 °C": {"prefactor_THz": 6.3, "log10_of_the_rate_per_second": {"r²SCAN": 2.3, "HSE06": 1.4, "DD-PBE0": 1.3, "HISS": 0.0, "HSE06, relaxed": 1.4}, "range_in_decades": 2.3}, "400 °C": {"prefactor_THz": 6.0, "log10_of_the_rate_per_second": {"r²SCAN": 4.6, "HSE06": 3.9, "DD-PBE0": 3.9, "HISS": 2.8, "HSE06, relaxed": 4.0}, "range_in_decades": 1.8}}}], "barriers_of_the_other_hops_that_were_found,_in_r²SCAN_at_the_lower_cutoff_eV": [1.32, 1.61, 1.8, 1.86, 2.23]}], "note_on_the_runs": "A run of rough relaxations has up to four, with the time of all and the steps of the longest.", "run_times": ["rough r²SCAN relaxations of a search, in our DFT code, 6 runs (175 atoms): 189 to 837 s each on 4 vCPUs (AMD EPYC, AMD EPYC 9755, Intel Xeon).", "rough r²SCAN bands, with their saddles and descents, in our DFT code, 24 runs (175 atoms): 568 to 9,527 s each on 4 vCPUs (AMD EPYC, AMD EPYC 9755, Intel Xeon).", "r²SCAN saddle search and single point, in our DFT code, 2 runs (175 atoms): 304 to 415 s each on 8 vCPUs (AMD EPYC 9755, Intel Xeon 6975P-C).", "single points in HSE06, DD-PBE0, HISS, with the search for lower states, in our DFT code, 4 runs (175 atoms): 41 to 67 s each on one H100.", "HSE06 saddle search and single point, in our DFT code, 2 runs (175 atoms): 30 s each on one H100.", "r²SCAN relaxation and single point, in our DFT code, 2 runs (175 atoms): 240 to 265 s each on 8 vCPUs (AMD EPYC 9755).", "HSE06 relaxation and single point, in our DFT code, 2 runs (175 atoms): 24 to 25 s each on one H100.", "the whole cell's rough r²SCAN force constants, by finite differences, in our DFT code, 3 runs (175 atoms): 217 to 242 s each on one H100."]}